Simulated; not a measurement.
{"formula": "K3Sr2Cl7", "space_group": "I4/mmm", "property": "effective masses", "method": {"name": "r²SCAN+rVV10 without spin–orbit coupling or phonons, as the bare bands' conductivity masses, averaged over each edge's carriers at 300 K", "program": "The DFT code and BoltzTraP2 26.3.1", "known_error": "We have no test on bands as narrow as its holes', whose masses depend strongly on the functional, and whose real carriers often hop as small polarons, while in our tests the electrons' masses of 12 semiconductors were 8% off HSE06's."}, "notes": ["A carrier's mass is the harmonic mean over directions.", "The distance to the next band is the least at one k-point, among the states within 0.1 eV of the edge.", "Coordinates of k are in the reciprocal axes of the conventional cell.", "The remaining notes are on the crystal's structure and ground state.", "The gap of a halide in r²SCAN+rVV10 is typically 25 to 35% too narrow, by our tests."], "values": {"electron_mass_mₑ": 0.51, "electron_masses_by_direction_mₑ": {"in the ab plane": 0.48, "along c": 0.58}, "electron_density_of_states_mass_mₑ": 0.5, "effective_density_of_conduction_states_at_300_K_per_cm3": 9e+18, "conduction_bottom_at": "Γ", "distance_to_the_next_conduction_band_eV": 0.75, "hole_mass_mₑ": 8.6, "hole_masses_by_direction_mₑ": {"in the ab plane": 6.2, "along c": 38}, "hole_density_of_states_mass_mₑ": 9.1, "effective_density_of_valence_states_at_300_K_per_cm3": 6.8e+20, "valence_top_at": "zone-boundary point k = (0.5, 0.5, 0)", "distance_to_the_next_valence_band_eV": 0.0}, "structure": {"cell": {"a": 5.578, "c": 26.781}, "sites": [["K", "2a", 0, 0, 0], ["K", "4e", 0, 0, 0.18], ["Sr", "4e", 0, 0, 0.3944], ["Cl", "2b", 0, 0, 0.5], ["Cl", "4e", 0, 0, 0.2909], ["Cl", "8g", 0, 0.5, 0.0999]], "relaxed_in": "r²SCAN+rVV10", "starting_structure": "a guess, made by putting other elements into a structure that a learned potential had relaxed, and scaling its cell"}, "ground_state": {"method": "r²SCAN+rVV10", "program": "dft", "energy_above_hull_meV_per_atom": 136, "magnetic_order": "none"}, "run_times": {"this_property": ["r²SCAN+rVV10 single point with band energies, 3 runs (12 atoms, 25 k-points): from 8 s (bands at 1 k-point) to 21 s (bands at 21 k-points) on 4 vCPUs (Intel Xeon), summing to 38 s.", "r²SCAN+rVV10 single point with band energies, 4 runs (12 atoms, 25 k-points): from 8 s (bands at 76 k-points) to 28 s (bands at 320 k-points) on 16 vCPUs (Intel Xeon), summing to 74 s.", "BoltzTraP2, band interpolation and Boltzmann transport (12 atoms, 6 bands, 185 irreducible k-points): 9 s on 4 vCPUs (AMD EPYC).", "Together these used 23 vCPU-minutes."]}}